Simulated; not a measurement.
{"formula": "Cs2BaCd2O4", "space_group": "C2/m", "property": "Bader charges", "method": {"name": "r²SCAN, with Bader's analysis of the density", "program": "our DFT code", "known_error": "In our tests on over 100 crystals, our DFT code's and VASP's mean charges of an element differed by 0.01 e in the median, and by about 0.3 e at most, in perchlorates, where our DFT code's match a calculation with all the electrons."}, "notes": ["Sites are numbered by element in the order of the structure's list, and are given only where an element's atoms differ by 0.05 e or more.", "A Bader charge is not an oxidation state: in a salt it's usually smaller, and in an alloy it also counts how the atoms share the space.", "Our own script averages the atoms' charges, and gives any maximum of the density on a bond between two like atoms of a non-metal or metalloid to those atoms.", "The remaining notes are on the crystal's structure and ground state.", "The gap of an oxide of Zn, Cd, In or tetravalent Sn in r²SCAN is often half the real one."], "structure": {"cell": {"a": 13.685, "b": 3.98, "c": 9.909, "beta": 130.98}, "sites": [["Cs", "4i", 0.1662, 0, 0.7687], ["Ba", "2a", 0, 0, 0], ["Cd", "4i", 0.3653, 0, 0.6312], ["O", "4i", 0.2199, 0, 0.3462], ["O", "4i", 0.4428, 0, 0.125]], "relaxed_in": "r²SCAN", "starting_structure": "a guess, made by putting other elements into another crystal's structure, and relaxing or resizing it with learned potentials"}, "values": {"mean_charges_e": {"Cs": 0.8, "Ba": 1.53, "Cd": 1.05, "O": -1.31}, "charges_of_unlike_sites_e": {"O1": -1.28, "O2": -1.33}, "mean_basin_volumes_Å3": {"Cs": 36.0, "Ba": 24.2, "Cd": 20.3, "O": 16.6}}, "ground_state": {"method": "r²SCAN", "program": "our DFT code", "energy_above_hull_meV_per_atom": 0, "magnetic_order": "none"}, "run_times": {"this_property": ["Our DFT code, r²SCAN single point with Bader charges (9 atoms, 192 k-points): 27 s on 4 vCPUs (Intel Xeon)."]}}